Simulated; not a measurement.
{"subject": "Diffusion of Ir's own atoms along the Σ5 (001) twist boundary of Ir (fcc)", "series": ["Solutes and the host's own atoms diffusing along the Σ5 (001) twist boundary of Ir (fcc), in which the moving element changes", "Diffusion of the host's own atoms along grain boundaries of Ir (fcc), in which the boundary changes", "Diffusion of the host's own atoms along the Σ5 (001) twist boundary of metals, in which the host changes"], "method": "Plane-wave PAW r²SCAN, at a cutoff of 570 eV, with no spin–orbit coupling, zero-point energy, tunnelling or entropy. The periodic cell has 140 sites and one defect, 8.6 Å from its images. Its size is fixed, as are the atoms at its second boundary, 13.7 Å away. The perfect crystal's cell has 108 sites, and meshes that are about as dense. A learned potential proposed the defect's forms and the hops between them, some of several atoms at once, within about 4.5 Å of the boundary. An optimiser of ours then relaxed on r²SCAN's forces the forms that might be lowest, and the forms and saddles of the lowest routes, aiming at 0.03 eV/Å, on 5 k-points and with a Gaussian smearing of 0.25 eV. Those runs had no spin. Each relaxed hop was traced from end to end, in steps that move no atom by more than about 1 Å, so a short one may have no points but its ends and its top. No frequencies were calculated. Each energy is a single point on 28 k-points, with a search for lower electronic states, extrapolated from a smearing of 0.15 eV. There the program solves a few k-points and interpolates to the rest, and the search's trials take a coarser mesh. The other methods are such single points on r²SCAN's deciding structures, on 28 k-points, scaled to their own volume of Ir: PBEsol (330 eV, lengths × 0.9959) and RPBE (330 eV, lengths × 1.011). Lengths, charges and moments are r²SCAN's. A route is a chain of hops that carries the defect on without end, at least partly along the named direction, and its migration barrier is its highest point over that defect's lowest form. An activation energy adds the cost of forming that defect, with the host's atoms taken from or given to the perfect crystal.", "known_errors": "In random cases without a gap, a second search, twice as hard and on another potential, changed the easiest direction's value by 0.03 eV on average (2% of the mean value), and by over 0.1 eV in 4 of 32, and the other direction's by 0.02 eV on average (1% of the mean value), and by over 0.1 eV in 3 of 32. In tests, mostly of metals' grain boundaries, a new search in a cell of about twice the area changed the easiest direction's value by 0.15 eV on average (8% of the mean value), and by over 0.1 eV in 7 of 12, and the other direction's by 0.13 eV on average (6% of the mean value), and by over 0.1 eV in 3 of 11. One ordered boundary or interface at 0 K isn't a real one, which is more disordered and has many routes.", "lab_check": "This sort missed its lab check, of activation energies in metals. Differences between guests in one metal were off by 0.41 eV, or 148% of their measured size. Differences between metals' self-diffusion were off by 0.50 eV, or 54% of their measured size. Most guests' measurements are of the triple product, which includes segregation, and were compared with the route's top over the guest in the perfect crystal. The median of three of our higher-energy boundaries stood for a polycrystal. Each was taken in its easiest direction, though a real polycrystal needs the harder ones too.", "clean_boundary": {"method": "r²SCAN", "crystal": "fcc", "sigma": 5, "disorientation_deg": 36.87, "energy_J_m2": 1.34, "excess_volume_A": 0.26, "work_of_separation_J_m2": 4.97, "roomiest_hole_radius_A": 2.02, "roomiest_hole_radius_in_the_bulk_A": 1.92, "repeat_in_coincidence_cells": 1, "found_by": "A search of 1,067 trials on interatomic potentials, ranked by the learned PET-MAD, varied the grains' slide, the boundary's number of atoms and its repeat, at the crystal's composition. r²SCAN relaxed the lowest candidates, and this is the lowest of those that ended soundly, or the simplest that ties with it."}, "in_the_perfect_crystal": [{"defect": "the Ir vacancy", "searched": {"PET-MAD": {"starts": 5, "forms": 1, "paths": 1}, "r²SCAN": {"forms": 1, "paths": 1}}, "forms": [{"form": "A", "emptiest_Ir_site_before_it_was_emptied": {"neighbours_A": {"Ir": [2.72, 2.72, 2.72, 2.72, 2.72, 2.72, 2.72, 2.72, 2.72, 2.72, 2.72, 2.72]}, "next_atom_beyond_those_A": 3.84, "Voronoi_volume_A3": 14.2}, "nearest_atom_to_that_site_now_A": 2.68, "over_the_lowest_form_eV": {"r²SCAN": 0.0}}], "formation_energy_eV": {"r²SCAN": 1.67, "PBEsol": 1.91, "RPBE": 1.58}, "main_hops": [{"hop": 1, "between_forms": ["A", "A"], "atoms_that_move_A": [["Ir", 2.64]], "Ir_at_the_top": {"neighbours_A": {"Ir": [2.49, 2.49, 2.49, 2.49, 2.9, 2.9, 2.9, 2.91]}, "next_atom_beyond_those_A": 3.6, "Voronoi_volume_A3": 17.7, "Bader_charge_e": 0.09}, "top_over_its_two_ends_eV": {"r²SCAN": [2.66, 2.66]}, "top_over_the_lowest_form_eV": {"r²SCAN": 2.66}}], "lowest_route_in_any_direction": {"hops_in_a_repeat": 1, "repeat_A": 2.72, "highest_hop": 1, "migration_barrier_eV": {"r²SCAN": 2.66, "PBEsol": 2.8, "RPBE": 2.49}}}, {"defect": "the Ir interstitial", "searched": {"PET-MAD": {"starts": 36, "forms": 2, "paths": 62}, "r²SCAN": {"forms": 2, "paths": 1}}, "forms": [{"form": "A", "Ir_atom_farthest_off_a_site": {"neighbours_A": {"Ir": [2.2, 2.39, 2.39, 2.4, 2.4, 2.76, 2.89, 2.91, 2.91, 2.93]}, "next_atom_beyond_those_A": 3.8, "Voronoi_volume_A3": 12.7, "from_the_nearest_Ir_site_A": 1.1, "Bader_charge_e": -0.03}, "host_atoms_well_off_their_sites": 2, "over_the_lowest_form_eV": {"r²SCAN": 0.0}}, {"form": "B", "Ir_atom_farthest_off_a_site": {"neighbours_A": {"Ir": [2.22, 2.22, 2.22, 2.22]}, "next_atom_beyond_those_A": 3.19, "Voronoi_volume_A3": 13.6, "from_the_nearest_Ir_site_A": 1.66, "Bader_charge_e": 0.2}, "host_atoms_well_off_their_sites": 1, "over_the_lowest_form_eV": {"r²SCAN": 1.78}}], "formation_energy_eV": {"r²SCAN": 9.38, "PBEsol": 9.79, "RPBE": 8.62}, "main_hops": [{"hop": 1, "between_forms": ["A", "A"], "atoms_that_move_A": [["Ir", 1.17], ["Ir", 0.82], ["Ir", 0.81]], "Ir_at_the_top": {"neighbours_A": {"Ir": [2.23, 2.32, 2.36, 2.36, 2.41, 2.56]}, "next_atom_beyond_those_A": 2.98, "Voronoi_volume_A3": 12.6, "Bader_charge_e": 0.02}, "top_over_its_two_ends_eV": {"r²SCAN": [0.09, 0.09]}, "top_over_the_lowest_form_eV": {"r²SCAN": 0.09}}], "lowest_route_in_any_direction": {"hops_in_a_repeat": 2, "repeat_A": 3.84, "highest_hop": 1, "migration_barrier_eV": {"r²SCAN": 0.09, "PBEsol": 0.12, "RPBE": 0.1}}}], "at_the_boundary": [{"defect": "the Ir vacancy", "searched": {"PET-MAD": {"starts": 52, "forms": 54, "paths": 966}, "r²SCAN": {"forms": 21, "paths": 12, "further_tops_looked_at": 34}}, "forms": [{"form": "A", "emptiest_Ir_site_before_it_was_emptied": {"height_A": 3.03, "neighbours_A": {"Ir": [2.67, 2.67, 2.67, 2.67, 2.71, 2.71, 2.71, 2.71, 2.73, 2.73, 2.73, 2.73]}, "next_atom_beyond_those_A": 3.82, "Voronoi_volume_A3": 13.9}, "nearest_atom_to_that_site_now_A": 2.56, "over_the_lowest_form_eV": {"r²SCAN": 0.0}}, {"form": "B", "emptiest_Ir_site_before_it_was_emptied": {"height_A": 3.04, "neighbours_A": {"Ir": [2.67, 2.67, 2.67, 2.67, 2.71, 2.71, 2.71, 2.71, 2.72, 2.72, 2.72, 2.73]}, "next_atom_beyond_those_A": 3.83, "Voronoi_volume_A3": 13.9}, "nearest_atom_to_that_site_now_A": 2.57, "over_the_lowest_form_eV": {"r²SCAN": 0.0}}, {"form": "C", "emptiest_Ir_site_before_it_was_emptied": {"height_A": 1.17, "neighbours_A": {"Ir": [2.5, 2.66, 2.66, 2.67, 2.67, 2.69, 2.69, 2.73, 2.76, 2.79]}, "next_atom_beyond_those_A": 3.48, "Voronoi_volume_A3": 15.0}, "nearest_atom_to_that_site_now_A": 2.38, "over_the_lowest_form_eV": {"r²SCAN": 0.38}}, {"form": "D", "emptiest_Ir_site_before_it_was_emptied": {"height_A": 1.17, "neighbours_A": {"Ir": [2.5, 2.66, 2.66, 2.67, 2.67, 2.69, 2.69, 2.74, 2.75, 2.78]}, "next_atom_beyond_those_A": 3.48, "Voronoi_volume_A3": 15.0}, "nearest_atom_to_that_site_now_A": 1.67, "host_atoms_well_off_their_sites": 1, "over_the_lowest_form_eV": {"r²SCAN": 0.46}}, {"form": "E", "emptiest_Ir_site_before_it_was_emptied": {"height_A": 1.17, "neighbours_A": {"Ir": [2.5, 2.66, 2.66, 2.67, 2.67, 2.69, 2.69, 2.74, 2.75, 2.79]}, "next_atom_beyond_those_A": 3.49, "Voronoi_volume_A3": 15.0}, "nearest_atom_to_that_site_now_A": 1.67, "host_atoms_well_off_their_sites": 1, "over_the_lowest_form_eV": {"r²SCAN": 0.47}}, {"form": "F", "emptiest_Ir_site_before_it_was_emptied": {"height_A": 1.17, "neighbours_A": {"Ir": [2.51, 2.66, 2.66, 2.67, 2.67, 2.69, 2.69, 2.73, 2.75, 2.79]}, "next_atom_beyond_those_A": 3.49, "Voronoi_volume_A3": 15.0}, "nearest_atom_to_that_site_now_A": 1.67, "host_atoms_well_off_their_sites": 1, "over_the_lowest_form_eV": {"r²SCAN": 0.47}}, {"form": "G", "emptiest_Ir_site_before_it_was_emptied": {"height_A": 1.17, "neighbours_A": {"Ir": [2.5, 2.66, 2.66, 2.67, 2.67, 2.69, 2.69, 2.73, 2.75, 2.79]}, "next_atom_beyond_those_A": 3.48, "Voronoi_volume_A3": 15.0}, "nearest_atom_to_that_site_now_A": 1.68, "host_atoms_well_off_their_sites": 1, "over_the_lowest_form_eV": {"r²SCAN": 0.49}}, {"form": "H", "emptiest_Ir_site_before_it_was_emptied": {"height_A": 1.17, "neighbours_A": {"Ir": [2.5, 2.66, 2.66, 2.67, 2.67, 2.69, 2.69, 2.74, 2.75, 2.79]}, "next_atom_beyond_those_A": 3.48, "Voronoi_volume_A3": 15.0}, "nearest_atom_to_that_site_now_A": 1.67, "host_atoms_well_off_their_sites": 1, "over_the_lowest_form_eV": {"r²SCAN": 0.49}}, {"form": "I", "emptiest_Ir_site_before_it_was_emptied": {"height_A": 1.17, "neighbours_A": {"Ir": [2.5, 2.66, 2.66, 2.67, 2.67, 2.69, 2.69, 2.74, 2.75, 2.79]}, "next_atom_beyond_those_A": 3.49, "Voronoi_volume_A3": 15.0}, "nearest_atom_to_that_site_now_A": 1.63, "host_atoms_well_off_their_sites": 1, "over_the_lowest_form_eV": {"r²SCAN": 0.5}}, {"form": "J", "emptiest_Ir_site_before_it_was_emptied": {"height_A": 1.17, "neighbours_A": {"Ir": [2.5, 2.66, 2.66, 2.67, 2.67, 2.69, 2.69, 2.73, 2.75, 2.79]}, "next_atom_beyond_those_A": 3.48, "Voronoi_volume_A3": 15.0}, "nearest_atom_to_that_site_now_A": 1.63, "host_atoms_well_off_their_sites": 2, "over_the_lowest_form_eV": {"r²SCAN": 0.52}}, {"form": "K", "emptiest_Ir_site_before_it_was_emptied": {"height_A": 1.17, "neighbours_A": {"Ir": [2.51, 2.66, 2.66, 2.67, 2.67, 2.69, 2.69, 2.73, 2.75, 2.79]}, "next_atom_beyond_those_A": 3.49, "Voronoi_volume_A3": 15.0}, "nearest_atom_to_that_site_now_A": 1.63, "host_atoms_well_off_their_sites": 2, "over_the_lowest_form_eV": {"r²SCAN": 0.52}}, {"form": "L", "emptiest_Ir_site_before_it_was_emptied": {"height_A": 1.17, "neighbours_A": {"Ir": [2.5, 2.66, 2.66, 2.67, 2.67, 2.69, 2.69, 2.73, 2.76, 2.79]}, "next_atom_beyond_those_A": 3.48, "Voronoi_volume_A3": 15.0}, "nearest_atom_to_that_site_now_A": 1.63, "host_atoms_well_off_their_sites": 2, "over_the_lowest_form_eV": {"r²SCAN": 0.52}}, {"form": "M", "emptiest_Ir_site_before_it_was_emptied": {"height_A": 1.17, "neighbours_A": {"Ir": [2.5, 2.66, 2.66, 2.67, 2.67, 2.69, 2.69, 2.74, 2.75, 2.79]}, "next_atom_beyond_those_A": 3.49, "Voronoi_volume_A3": 15.0}, "nearest_atom_to_that_site_now_A": 1.63, "host_atoms_well_off_their_sites": 3, "over_the_lowest_form_eV": {"r²SCAN": 0.54}}, {"form": "N", "emptiest_Ir_site_before_it_was_emptied": {"height_A": 1.17, "neighbours_A": {"Ir": [2.5, 2.66, 2.66, 2.67, 2.67, 2.69, 2.69, 2.73, 2.75, 2.79]}, "next_atom_beyond_those_A": 3.48, "Voronoi_volume_A3": 15.0}, "nearest_atom_to_that_site_now_A": 1.64, "host_atoms_well_off_their_sites": 3, "over_the_lowest_form_eV": {"r²SCAN": 0.57}}], "formation_energy_eV": {"r²SCAN": 1.12, "PBEsol": 1.38, "RPBE": 1.08}, "main_hops": [{"hop": 1, "between_forms": ["E", "D"], "atoms_that_move_A": [["Ir", 1.61], ["Ir", 1.2]], "Ir_at_the_top": {"height_A": 0.95, "neighbours_A": {"Ir": [2.54, 2.55, 2.56, 2.6, 2.7, 2.72, 2.78]}, "next_atom_beyond_those_A": 3.16, "Voronoi_volume_A3": 16.6, "Bader_charge_e": 0.03}, "top_over_its_two_ends_eV": {"r²SCAN": [0.66, 0.67]}, "top_over_the_lowest_form_eV": {"r²SCAN": 1.12}}, {"hop": 2, "between_forms": ["H", "I"], "atoms_that_move_A": [["Ir", 1.57]], "Ir_at_the_top": {"height_A": 0.95, "neighbours_A": {"Ir": [2.54, 2.54, 2.57, 2.6, 2.71, 2.73, 2.77]}, "next_atom_beyond_those_A": 3.18, "Voronoi_volume_A3": 16.6, "Bader_charge_e": 0.03}, "top_over_its_two_ends_eV": {"r²SCAN": [0.64, 0.63]}, "top_over_the_lowest_form_eV": {"r²SCAN": 1.13}}, {"hop": 3, "between_forms": ["G", "K"], "atoms_that_move_A": [["Ir", 1.57]], "Ir_at_the_top": {"height_A": 0.94, "neighbours_A": {"Ir": [2.54, 2.55, 2.57, 2.6, 2.71, 2.72, 2.77]}, "next_atom_beyond_those_A": 3.16, "Voronoi_volume_A3": 16.6, "Bader_charge_e": 0.04}, "top_over_its_two_ends_eV": {"r²SCAN": [0.66, 0.63]}, "top_over_the_lowest_form_eV": {"r²SCAN": 1.15}}, {"hop": 4, "between_forms": ["F", "J"], "atoms_that_move_A": [["Ir", 1.58]], "Ir_at_the_top": {"height_A": 0.94, "neighbours_A": {"Ir": [2.54, 2.54, 2.56, 2.6, 2.7, 2.72, 2.78]}, "next_atom_beyond_those_A": 3.16, "Voronoi_volume_A3": 16.6, "Bader_charge_e": 0.03}, "top_over_its_two_ends_eV": {"r²SCAN": [0.68, 0.64]}, "top_over_the_lowest_form_eV": {"r²SCAN": 1.15}}], "lowest_route_along_[310]": {"hops_in_a_repeat": 9, "repeat_A": {"[310]": 6.08, "[-130]": 6.08}, "highest_hop": 4, "migration_barrier_eV": {"r²SCAN": 1.15, "PBEsol": 1.02, "RPBE": 0.99}}, "lowest_route_along_[-130]": {"hops_in_a_repeat": 9, "repeat_A": {"[310]": 6.08, "[-130]": 6.08}, "highest_hop": 4, "migration_barrier_eV": {"r²SCAN": 1.15, "PBEsol": 1.02, "RPBE": 0.99}}}, {"defect": "the Ir interstitial", "searched": {"PET-MAD": {"starts": 196, "forms": 14, "paths": 203}, "r²SCAN": {"forms": 8, "paths": 3, "further_tops_looked_at": 6}}, "forms": [{"form": "A", "Ir_atom_farthest_off_a_site": {"height_A": 0.66, "neighbours_A": {"Ir": [2.56, 2.59, 2.6, 2.65, 2.68, 2.69, 2.69, 2.72, 2.76, 2.77, 2.84]}, "next_atom_beyond_those_A": 3.67, "Voronoi_volume_A3": 14.4, "from_the_nearest_Ir_site_A": 1.29, "Bader_charge_e": -0.03}, "host_atoms_well_off_their_sites": 6, "over_the_lowest_form_eV": {"r²SCAN": 0.0}}, {"form": "B", "Ir_atom_farthest_off_a_site": {"height_A": 0.53, "neighbours_A": {"Ir": [2.4, 2.5, 2.5, 2.56, 2.57, 2.59, 2.61, 2.62, 2.7]}, "next_atom_beyond_those_A": 3.19, "Voronoi_volume_A3": 13.5, "from_the_nearest_Ir_site_A": 1.47, "Bader_charge_e": -0.03}, "host_atoms_well_off_their_sites": 3, "over_the_lowest_form_eV": {"r²SCAN": 0.73}}, {"form": "C", "Ir_atom_farthest_off_a_site": {"height_A": 0.53, "neighbours_A": {"Ir": [2.4, 2.5, 2.5, 2.56, 2.57, 2.58, 2.61, 2.62, 2.71]}, "next_atom_beyond_those_A": 3.19, "Voronoi_volume_A3": 13.4, "from_the_nearest_Ir_site_A": 1.48, "Bader_charge_e": -0.03}, "host_atoms_well_off_their_sites": 3, "over_the_lowest_form_eV": {"r²SCAN": 0.74}}, {"form": "D", "Ir_atom_farthest_off_a_site": {"height_A": 0.53, "neighbours_A": {"Ir": [2.4, 2.49, 2.5, 2.56, 2.57, 2.58, 2.61, 2.63, 2.7]}, "next_atom_beyond_those_A": 3.21, "Voronoi_volume_A3": 13.4, "from_the_nearest_Ir_site_A": 1.49, "Bader_charge_e": -0.03}, "host_atoms_well_off_their_sites": 3, "over_the_lowest_form_eV": {"r²SCAN": 0.74}}, {"form": "E", "Ir_atom_farthest_off_a_site": {"height_A": 0.54, "neighbours_A": {"Ir": [2.4, 2.5, 2.51, 2.57, 2.57, 2.58, 2.61, 2.62, 2.71]}, "next_atom_beyond_those_A": 3.19, "Voronoi_volume_A3": 13.5, "from_the_nearest_Ir_site_A": 1.48, "Bader_charge_e": -0.03}, "host_atoms_well_off_their_sites": 3, "over_the_lowest_form_eV": {"r²SCAN": 0.75}}, {"form": "F", "Ir_atom_farthest_off_a_site": {"height_A": 0.54, "neighbours_A": {"Ir": [2.4, 2.5, 2.51, 2.56, 2.57, 2.58, 2.61, 2.62, 2.71]}, "next_atom_beyond_those_A": 3.19, "Voronoi_volume_A3": 13.5, "from_the_nearest_Ir_site_A": 1.48, "Bader_charge_e": -0.03}, "host_atoms_well_off_their_sites": 3, "over_the_lowest_form_eV": {"r²SCAN": 0.76}}], "formation_energy_eV": {"r²SCAN": 2.68, "PBEsol": 2.73, "RPBE": 2.41}, "main_hops": [{"hop": 1, "between_forms": ["A", "B"], "atoms_that_move_A": [["Ir", 1.41], ["Ir", 0.98], ["Ir", 0.93]], "Ir_at_the_top": {"height_A": 1.17, "neighbours_A": {"Ir": [2.43, 2.49, 2.51, 2.51, 2.52, 2.57, 2.68]}, "next_atom_beyond_those_A": 2.99, "Voronoi_volume_A3": 14.2, "Bader_charge_e": 0.01}, "top_over_its_two_ends_eV": {"r²SCAN": [0.84, 0.1]}, "top_over_the_lowest_form_eV": {"r²SCAN": 0.84}}, {"hop": 2, "between_forms": ["B", "C"], "atoms_that_move_A": [["Ir", 1.03], ["Ir", 0.93]], "Ir_at_the_top": {"height_A": 1.13, "neighbours_A": {"Ir": [2.36, 2.48, 2.49, 2.51, 2.53, 2.65, 2.81]}, "next_atom_beyond_those_A": 3.07, "Voronoi_volume_A3": 14.6, "Bader_charge_e": -0.0}, "top_over_its_two_ends_eV": {"r²SCAN": [0.13, 0.12]}, "top_over_the_lowest_form_eV": {"r²SCAN": 0.86}}, {"hop": 3, "between_forms": ["A", "C"], "atoms_that_move_A": [["Ir", 1.58], ["Ir", 1.51], ["Ir", 0.94], ["Ir", 0.87]], "Ir_at_the_top": {"height_A": 1.13, "neighbours_A": {"Ir": [2.36, 2.48, 2.49, 2.51, 2.53, 2.65, 2.81]}, "next_atom_beyond_those_A": 3.07, "Voronoi_volume_A3": 14.6, "Bader_charge_e": -0.0}, "top_over_its_two_ends_eV": {"r²SCAN": [0.87, 0.13]}, "top_over_the_lowest_form_eV": {"r²SCAN": 0.87}}], "lowest_route_along_[310]": {"hops_in_a_repeat": 3, "repeat_A": {"[310]": 6.08, "[-130]": 6.08}, "highest_hop": 3, "migration_barrier_eV": {"r²SCAN": 0.87, "PBEsol": 0.9, "RPBE": 0.78}}, "lowest_route_along_[-130]": {"hops_in_a_repeat": 3, "repeat_A": {"[310]": 6.08, "[-130]": 6.08}, "highest_hop": 3, "migration_barrier_eV": {"r²SCAN": 0.87, "PBEsol": 0.9, "RPBE": 0.78}}}], "result": {"in the perfect crystal": {"carried_in_r²SCAN_by": "the Ir vacancy", "activation_energy_eV": {"r²SCAN": 4.33, "PBEsol": 4.71, "RPBE": 4.07}}, "along [310]": {"carried_in_r²SCAN_by": "the Ir vacancy", "activation_energy_eV": {"r²SCAN": 2.27, "PBEsol": 2.4, "RPBE": 2.07}}, "along [-130]": {"carried_in_r²SCAN_by": "the Ir vacancy", "activation_energy_eV": {"r²SCAN": 2.27, "PBEsol": 2.4, "RPBE": 2.07}}, "easiest_direction_less_the_perfect_crystal_eV": {"r²SCAN": -2.06, "PBEsol": -2.31, "RPBE": -2.0}, "agreement": "The methods agree on the sign. In r²SCAN, PBEsol and RPBE the activation energy is lower along the boundary. They span 0.31 eV, or 13% of the largest.", "log10_rates": {"about": "The common logarithm of (kT/h) exp(−E/kT), per second, with that activation energy as E. The prefactor is assumed, and entropies and correlation are left out, so it may be off by a few powers of ten.", "at_100_C": {"easiest direction": {"r²SCAN": -17.8, "PBEsol": -19.5, "RPBE": -15.1, "spread": 4.4}, "perfect crystal": {"r²SCAN": -45.6, "PBEsol": -50.7, "RPBE": -42.1, "spread": 8.6}}, "at_400_C": {"easiest direction": {"r²SCAN": -3.8, "PBEsol": -4.8, "RPBE": -2.4, "spread": 2.4}, "perfect crystal": {"r²SCAN": -19.3, "PBEsol": -22.1, "RPBE": -17.3, "spread": 4.8}}}}, "structures": {"of": "the Ir vacancy, at the boundary, relaxed in r²SCAN", "cell_A": [[6.0794, 6.0794, 0.0], [-6.0794, 6.0794, 0.0], [-1.2228, -2.4329, 27.4378]], "boundary_at_z_A": 13.72, "symbols": "Ir Ir Ir Ir Ir Ir Ir Ir Ir Ir Ir Ir Ir Ir Ir Ir Ir Ir Ir Ir Ir Ir Ir Ir Ir Ir Ir Ir Ir Ir Ir Ir Ir Ir Ir Ir Ir Ir Ir Ir Ir Ir Ir Ir Ir Ir Ir Ir Ir Ir Ir Ir Ir Ir Ir Ir Ir Ir Ir Ir Ir Ir Ir Ir Ir Ir Ir Ir Ir Ir Ir Ir Ir Ir Ir Ir Ir Ir Ir Ir Ir Ir Ir Ir Ir Ir Ir Ir Ir Ir Ir Ir Ir Ir Ir Ir Ir Ir Ir Ir Ir Ir Ir Ir Ir Ir Ir Ir Ir Ir Ir Ir Ir Ir Ir Ir Ir Ir Ir Ir Ir Ir Ir Ir Ir Ir Ir Ir Ir Ir Ir Ir Ir Ir Ir Ir Ir Ir Ir", "lowest_form_A": [[-0.0, 0.0, 0.86], [2.44, 1.23, 1.17], [3.64, 4.85, 1.17], [4.85, 2.44, 1.17], [1.23, 3.64, 1.17], [4.26, -0.62, 26.27], [-0.62, 1.84, 26.27], [0.59, -1.84, 26.27], [3.05, 3.05, 26.27], [1.82, 0.61, 26.57], [-0.0, 6.08, 0.86], [2.44, 7.31, 1.17], [3.64, 10.93, 1.17], [4.85, 8.52, 1.17], [1.23, 9.71, 1.17], [4.26, 5.46, 26.27], [-0.62, 7.92, 26.27], [0.59, 4.24, 26.27], [3.05, 9.13, 26.27], [1.82, 6.69, 26.57], [0.61, 1.81, 3.01], [5.48, 4.27, 3.01], [1.81, 5.47, 3.01], [4.27, 0.61, 3.01], [3.04, 3.04, 3.04], [1.21, 3.64, 4.95], [2.44, 1.2, 4.95], [3.64, 4.88, 4.95], [4.88, 2.44, 4.95], [0.0, 0.0, 4.95], [5.45, 4.26, 6.88], [0.63, 1.82, 6.88], [3.04, 3.04, 6.9], [1.82, 5.45, 6.88], [4.26, 0.63, 6.88], [0.0, 0.0, 8.79], [1.23, 3.63, 8.82], [4.85, 2.44, 8.82], [3.63, 4.85, 8.82], [2.45, 1.23, 8.82], [1.82, -0.59, 10.73], [5.46, 4.26, 10.72], [0.62, 1.82, 10.72], [4.26, 0.62, 10.72], [4.77, 2.45, 12.49], [2.46, 1.32, 12.49], [3.63, 4.76, 12.49], [1.31, 3.63, 12.49], [0.0, -0.0, 12.82], [3.04, 3.04, 14.56], [1.81, 0.59, 14.82], [0.58, 4.27, 14.83], [-0.61, 1.81, 14.88], [4.27, -0.6, 14.87], [4.84, 3.65, 16.69], [1.23, 2.43, 16.69], [3.64, 1.23, 16.69], [2.43, -1.22, 16.7], [-0.0, 0.0, 16.72], [3.03, 3.04, 18.63], [4.24, -0.6, 18.64], [0.6, 4.24, 18.63], [-0.61, 1.83, 18.64], [1.83, 0.61, 18.64], [4.86, 3.65, 20.56], [2.43, -1.22, 20.56], [3.65, 1.23, 20.56], [1.2, 2.42, 20.57], [-0.0, -0.01, 20.57], [3.02, 3.04, 22.49], [-0.62, 1.81, 22.49], [0.62, -1.83, 22.49], [4.25, -0.6, 22.49], [1.82, 0.61, 22.5], [4.86, 3.65, 24.39], [2.43, -1.21, 24.43], [3.63, 1.22, 24.44], [1.21, 2.42, 24.44], [0.01, 0.0, 24.44], [0.61, 7.89, 3.01], [5.48, 10.34, 3.01], [1.82, 11.55, 3.01], [4.26, 6.69, 3.01], [3.04, 9.12, 3.05], [1.21, 9.74, 4.96], [2.42, 7.29, 4.96], [3.66, 10.95, 4.96], [4.87, 8.5, 4.96], [0.0, 6.08, 4.94], [5.47, 10.34, 6.88], [0.61, 7.9, 6.88], [3.04, 9.12, 6.87], [1.82, 11.55, 6.88], [4.26, 6.69, 6.88], [0.0, 6.08, 8.79], [1.2, 9.74, 8.78], [4.88, 8.5, 8.78], [3.66, 10.96, 8.78], [2.43, 7.28, 8.79], [3.04, 9.12, 10.68], [1.82, 5.46, 10.72], [5.49, 10.34, 10.73], [0.59, 7.9, 10.73], [4.26, 6.67, 10.73], [4.85, 8.52, 12.55], [2.45, 7.31, 12.55], [3.64, 10.92, 12.55], [1.24, 9.72, 12.55], [0.0, 6.08, 12.82], [3.04, 9.12, 14.6], [1.8, 6.68, 14.87], [0.59, 10.35, 14.88], [-0.59, 7.89, 14.83], [4.26, 5.49, 14.82], [4.85, 9.72, 16.7], [1.22, 8.51, 16.7], [3.64, 7.3, 16.7], [2.42, 4.85, 16.69], [-0.0, 6.08, 16.73], [3.03, 9.12, 18.63], [4.24, 5.47, 18.63], [0.6, 10.33, 18.64], [-0.61, 7.91, 18.63], [1.83, 6.68, 18.64], [4.86, 9.74, 20.56], [2.43, 4.86, 20.56], [3.65, 7.3, 20.56], [1.2, 8.5, 20.56], [-0.0, 6.07, 20.57], [3.02, 9.12, 22.49], [-0.62, 7.89, 22.49], [0.62, 4.25, 22.49], [4.25, 5.48, 22.49], [1.82, 6.69, 22.5], [4.86, 9.72, 24.39], [2.43, 4.87, 24.43], [3.63, 7.3, 24.44], [1.21, 8.5, 24.43], [0.01, 6.08, 24.44]], "top_of_the_easiest_route_A": [[-0.0, 0.0, 0.86], [2.44, 1.23, 1.17], [3.64, 4.85, 1.17], [4.85, 2.44, 1.17], [1.23, 3.64, 1.17], [4.26, -0.62, 26.27], [-0.62, 1.84, 26.27], [0.59, -1.84, 26.27], [3.05, 3.05, 26.27], [1.82, 0.61, 26.57], [-0.0, 6.08, 0.86], [2.44, 7.31, 1.17], [3.64, 10.93, 1.17], [4.85, 8.52, 1.17], [1.23, 9.71, 1.17], [4.26, 5.46, 26.27], [-0.62, 7.92, 26.27], [0.59, 4.24, 26.27], [3.05, 9.13, 26.27], [1.82, 6.69, 26.57], [0.6, 1.83, 3.01], [5.46, 4.29, 3.0], [1.8, 5.49, 3.01], [4.26, 0.63, 3.01], [3.03, 3.06, 3.05], [1.18, 3.68, 4.95], [2.41, 1.24, 4.95], [3.62, 4.91, 4.95], [4.85, 2.47, 4.95], [-0.03, 0.04, 4.95], [5.43, 4.32, 6.88], [0.59, 1.87, 6.87], [3.01, 3.1, 6.88], [1.77, 5.52, 6.88], [4.23, 0.68, 6.87], [-0.05, 0.07, 8.8], [1.15, 3.72, 8.8], [4.82, 2.51, 8.83], [3.61, 4.95, 8.81], [2.39, 1.28, 8.82], [2.97, 3.17, 10.68], [1.78, -0.5, 10.76], [5.41, 4.38, 10.77], [0.53, 1.9, 10.68], [4.2, 0.72, 10.81], [4.66, 2.67, 12.62], [1.97, 2.0, 12.77], [2.54, 4.65, 12.97], [0.03, 0.12, 12.76], [3.16, 2.93, 14.85], [1.91, 0.45, 14.78], [0.64, 4.11, 14.71], [-0.54, 1.7, 14.84], [4.34, -0.68, 14.88], [4.92, 3.57, 16.72], [1.27, 2.34, 16.7], [3.71, 1.11, 16.73], [2.5, -1.32, 16.71], [0.06, -0.09, 16.71], [3.08, 2.96, 18.64], [4.3, -0.7, 18.65], [0.66, 4.17, 18.63], [-0.56, 1.75, 18.63], [1.88, 0.53, 18.64], [4.9, 3.59, 20.56], [2.47, -1.27, 20.57], [3.69, 1.16, 20.56], [1.24, 2.37, 20.56], [0.03, -0.07, 20.56], [3.05, 3.0, 22.48], [-0.59, 1.77, 22.49], [0.64, -1.87, 22.49], [4.28, -0.64, 22.49], [1.85, 0.57, 22.5], [4.87, 3.63, 24.39], [2.44, -1.23, 24.43], [3.65, 1.2, 24.44], [1.23, 2.4, 24.44], [0.02, -0.02, 24.44], [0.59, 7.92, 3.01], [5.46, 10.36, 3.0], [1.8, 11.57, 3.01], [4.25, 6.71, 3.01], [3.03, 9.14, 3.05], [1.18, 9.77, 4.95], [2.41, 7.32, 4.95], [3.62, 11.0, 4.95], [4.85, 8.55, 4.95], [-0.02, 6.12, 4.95], [5.42, 10.38, 6.87], [0.57, 7.98, 6.89], [2.99, 9.18, 6.89], [1.81, 11.6, 6.89], [4.21, 6.75, 6.87], [-0.07, 6.16, 8.82], [1.16, 9.8, 8.81], [4.81, 8.59, 8.78], [3.61, 11.04, 8.81], [2.38, 7.36, 8.8], [3.0, 9.2, 10.69], [1.75, 5.55, 10.66], [5.42, 10.42, 10.74], [0.52, 7.97, 10.76], [4.24, 6.76, 10.73], [4.82, 8.6, 12.57], [2.42, 7.38, 12.51], [3.58, 10.99, 12.58], [1.17, 9.8, 12.52], [0.07, 6.04, 12.79], [3.06, 9.03, 14.63], [1.86, 6.55, 14.82], [0.64, 10.25, 14.89], [-0.56, 7.79, 14.86], [4.35, 5.38, 14.76], [4.93, 9.63, 16.67], [1.28, 8.42, 16.69], [3.7, 7.2, 16.67], [2.48, 4.76, 16.7], [0.07, 5.96, 16.72], [3.08, 9.02, 18.63], [4.29, 5.41, 18.62], [0.66, 10.26, 18.66], [-0.55, 7.83, 18.62], [1.88, 6.61, 18.64], [4.9, 9.67, 20.56], [2.47, 4.8, 20.57], [3.68, 7.24, 20.57], [1.24, 8.45, 20.57], [0.04, 6.01, 20.57], [3.05, 9.08, 22.49], [-0.59, 7.86, 22.49], [0.64, 4.21, 22.5], [4.28, 5.44, 22.49], [1.84, 6.65, 22.5], [4.87, 9.71, 24.39], [2.44, 4.85, 24.43], [3.65, 7.28, 24.44], [1.23, 8.48, 24.44], [0.02, 6.06, 24.44]]}, "run_times": ["search for forms and paths on the learned potential PET-MAD, 2 runs (139 to 141 atoms): 1,516 to 6,634 s each on 16 vCPUs (AMD EPYC, Intel Xeon).", "r²SCAN relaxations of forms, paths and saddles in the DFT code, 54 runs (139 to 141 atoms): 196 to 2,370 s each on 16 vCPUs (AMD EPYC, Intel Xeon).", "search for forms and paths on the learned potential PET-MAD, 18 runs (107 to 141 atoms): 2 to 713 s each on 8 vCPUs (AMD EPYC, Intel Xeon).", "r²SCAN single point, with a search for lower electronic states, in the DFT code, 33 runs (107 to 141 atoms): 40 to 64 s each on one H200.", "PBEsol stresses of the perfect crystal, for its lattice, in the DFT code (1 atoms): 5 s on 16 vCPUs (AMD EPYC).", "PBEsol single point, with a search for lower electronic states, in the DFT code, 8 runs (139 to 141 atoms): 20 to 27 s each on one H200.", "RPBE stresses of the perfect crystal, for its lattice, in the DFT code (1 atoms): 5 s on 16 vCPUs (AMD EPYC).", "RPBE single point, with a search for lower electronic states, in the DFT code, 8 runs (139 to 141 atoms): 20 to 25 s each on one H200.", "r²SCAN relaxations of forms, paths and saddles in the DFT code, 5 runs (107 to 109 atoms): 592 to 1,720 s each on 8 vCPUs (AMD EPYC).", "PBEsol single point, with a search for lower electronic states, in the DFT code, 5 runs (107 to 109 atoms): 218 to 242 s each on 8 vCPUs (AMD EPYC, Intel Xeon).", "RPBE single point, with a search for lower electronic states, in the DFT code, 5 runs (107 to 109 atoms): 185 to 425 s each on 8 vCPUs (AMD EPYC).", "r²SCAN single point, with a search for lower electronic states, in the DFT code (109 atoms): 43 s on one H100."]}